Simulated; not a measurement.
{"series": "Pairs of O on a site of C with a defect on a site of Si in 3C-SiC, at the charge +2", "what_changes": "the partner", "about": "These values are gathered from the members' own records, and the series may have further members that aren't given here. A pair of members is compared in the methods that have both. The methods disagree on it if two put it in opposite orders, each by more than any stated margin, and it's otherwise too close to tell if one is within that margin. Signs are counted likewise. A percentage is null where the mean size is within the margin. Agreement between methods doesn't show that they're right.", "quantities": [{"quantity": "the relaxation volume with the Fermi level tied to the conduction band's edge, in Å³", "methods_and_checks": ["Plane-wave PAW DFT, from supercells' stresses, with each method on its own lattice. Against measurements, and as a share of their mean size, HSE06 missed the volumes of 12 dopants in Si, Ge, GaAs and diamond by 20% on average, the pressure shifts of 16 levels in Si, Ge, GaAs and InP by 19%, and the traceless dipoles of 6 defects in Si and diamond by 26%, with every clear sign right. Most of those levels' shifts are largely the band's own. No other host was checked, and so no oxide or nitride."], "members": [{"member": "C on a site of Si", "HSE06": -9.7, "DD-r²SCAN": -9.5, "r²SCAN": -9.4}, {"member": "P on a site of Si", "note": "In the search this pair lay above its separated parts at every Fermi level, so it isn't bound, and would last only while they can't move.", "HSE06": -1.4, "DD-r²SCAN": -1.2, "r²SCAN": -1.1}], "agreement": {"margin": 0.7, "all methods": {"on_each_member's_sign": {"agree": 2, "disagree": 0}, "on_each_pair's_order": {"agree": 1, "disagree": 0}}, "DD-r²SCAN against HSE06": {"on_each_member's_sign": {"agree": 2, "disagree": 0}, "on_each_pair's_order": {"agree": 1, "disagree": 0}, "mean_difference": 0.2, "mean_absolute_difference_as_percent_of_the_mean_size": 3.6, "mean_absolute_difference_in_changes_between_members_as_percent_of_their_mean_size": 0.0}, "r²SCAN against HSE06": {"on_each_member's_sign": {"agree": 2, "disagree": 0}, "on_each_pair's_order": {"agree": 1, "disagree": 0}, "mean_difference": 0.3, "mean_absolute_difference_as_percent_of_the_mean_size": 5.4, "mean_absolute_difference_in_changes_between_members_as_percent_of_their_mean_size": 0.0}}}]}